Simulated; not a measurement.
{"formula": "La3GaN", "space_group": "Imma", "property": "plasma frequency and Fermi velocity", "method": {"name": "r²SCAN+rVV10", "program": "The DFT code and BoltzTraP2 26.3.1", "known_error": "In our tests on 28 metals, its plasma frequencies missed the measured ones by 13% in the median and were mostly too high, most of all in the magnets Fe and FeSn, at 1.7 and 2.6 times the measured."}, "notes": ["BoltzTraP2 interpolated the bands from 343 irreducible k-points. The sums over the Fermi surface are at 300 K, without spin–orbit coupling. The plasma frequency is Drude's, unscreened. All electrons are taken to have one mean free path λ, which isn't calculated. Correlations that make electrons heavier are left out."], "caution": "The crystal's structure or ground state is in some doubt; see the notes after the results.", "structure": {"cell": {"a": 7.146, "b": 10.076, "c": 7.124}, "sites": [["La", "4e", 0, 0.25, 0.0313], ["La", "8g", 0.25, 0.516, 0.25], ["Ga", "4e", 0, 0.25, 0.5019], ["N", "4a", 0, 0, 0]], "relaxed_in": "r²SCAN+rVV10", "starting_structure": "a guess, made by putting other elements into another crystal's structure, and relaxing or resizing it with learned potentials"}, "values": {"plasma_frequency_eV": 3.3, "rms_fermi_velocity_1e5_m_per_s": 4.85, "resistivity_times_mean_free_path_1e-16_ohm_m2": 22.2, "lowest_plasma_frequency_eV": 3.25, "highest_plasma_frequency_eV": 3.35, "resistivity_times_mean_free_path_along_best_axis_1e-16_ohm_m2": 21.8, "resistivity_times_mean_free_path_along_worst_axis_1e-16_ohm_m2": 22.7}, "ground_state": {"method": "r²SCAN+rVV10", "program": "dft", "energy_above_hull_meV_per_atom": 0, "magnetic_order": "none"}, "notes_on_the_results": {"notes": ["The plasma frequency is 3.35 eV along c, 3.29 along a and 3.25 along b, with a root mean square of 3.30. On their own k-mesh, these sums have 0.45 states per eV and atom at the Fermi level.", "The resistivity times λ is 21.8 × 10⁻¹⁶ Ω m² along c, 22.0 along a and 22.7 along b, with a harmonic mean of 22.2.", "The remaining notes are on the crystal's structure and ground state.", "The crystal's relaxation moved far from the starting structure.", "The crystal's relaxation began in space group Pnma with 20 atoms in the primitive cell, and ended within 0.03 Å of the higher symmetry of space group Imma.", "An estimate puts this formula's other structure higher. It rests on a stored DFT result in the DFT code's r²SCAN, shifted by a fit to the scale of the DFT code's r²SCAN+rVV10. Only the shift depends on a structure that a learned potential relaxed."]}, "run_times": {"this_property": ["r²SCAN+rVV10 single point with band energies, 5 runs (10 atoms, 192 k-points): from 11 s (bands at 58 k-points) to 52 s (bands at 320 k-points) on 16 vCPUs (Intel Xeon), summing to 2.5 min.", "BoltzTraP2, band interpolation and Boltzmann transport, 3 runs (10 atoms, 5 bands): from 3 s (125 irreducible k-points) to 4 s (343 irreducible k-points) on 4 vCPUs (AMD EPYC), summing to 11 s.", "Together these used 40 vCPU-minutes."]}}